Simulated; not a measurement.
{"material": "P-6m2 MoP(0001) on I-42d CuInS₂(101)", "family": "metals on semiconductors and insulators", "design": {"substrate": "CuInS2", "film": "MoP", "fit": 1}, "method": "One abrupt interface between two stoichiometric slabs in vacuum, at 0 K, with the film strained to the substrate. Indices are on the axes of each space group's standard setting. Each crystal was relaxed beforehand in r²SCAN+rVV10 in VASP. The learned potential PET-MAD ranked its faces and endings, and with D3 chose the arrangement, and but for magnetic metals and some other magnets set the film's thinning and inner displacements and each slab's far face, which DFT holds as they are. r²SCAN+rVV10 in our DFT code (PAW, 480 eV, dipole correction) relaxed up to 6 Å on each side of the interface, and the same atoms of each slab alone, for up to three pairs of endings. The values are those of the pair with the highest work of separation less the cost of its two cuts, which is the potential's less what the bare slabs gain in DFT. Band edges are those of the unstrained bulk crystals in HSE06, plus any spin–orbit shift from r²SCAN in VASP, lined up by the atoms' potentials in each slab's middle, and followed to the interface along any field there.", "check_against_measurements": {"summary": "The barriers were compared with published measurements on 249 pairs, whatever face was measured and with a pair's two barriers related by its measured gap, and were 0.45 eV off for electrons and 0.53 for holes (root mean square), with the largest misses on wide gaps. Their differences between two substrates under one metal beat predicting none, though for electrons only narrowly without the gaps of over 5 eV, but those between two metals on one substrate didn't: they were 0.44 eV off against 0.38, though 70% of those measured at 0.2 eV or more had the right sign. The works were compared with those of 62 pairs, mostly from liquid drops on ceramics or glass and then raised by 28% (the median by which the solid metals' calculated surface energies exceed their liquids' measured surface tensions), and were 0.76 J/m² too high on average, most of all on nitrides, SiC and diamond, and their differences were worse than predicting none (1.04 against 0.54 J/m²). The dipole is unchecked. Where two metals' barriers were calculated to differ by 0.65 eV or more, the measured difference was typically a third of that, so a ranking of metals is the calculation's, and may not hold in real contacts. The 25 electron barriers that were calculated at 0.6 eV or less, with 1.5 eV or more for holes, were 0.5 eV too low on average. About a fifth of the library was added after this comparison: most of its magnets, ordered alloys and semimetals, every crystal of over 24 atoms, and those with Pr, Nd or a noble gas. Eleven electron barriers with those metals, seven of them Cr's, were then 0.77 eV off, or 0.43 without Cr on BN, which was 2.2 eV too low. Three more were stopped unfinished.", "properties": {"electron barrier": {"bar": "missed, with an error in a change of substrate of 0.63 eV, against a bar of 0.40 and 1.31 for predicting no change", "least_change_taken_as_resolved": "0.65 eV"}, "hole barrier": {"bar": "missed, with an error in a change of substrate of 0.80 eV, against a bar of 0.40 and 1.71 for predicting no change", "least_change_taken_as_resolved": "0.8 eV"}}, "failed": {"a barrier's change between two metals on one substrate": "an error of 0.44 eV, against a bar of 0.40 and 0.38 for predicting no change", "work of separation": "an error in a change of 1.04 J/m², against a bar of 0.45 and 0.54 for predicting no change"}}, "known_limit": "Against measurements of liquid metals on crystals with a gap, this method's works of separation did worse than predicting no change. They are those of ideal, clean faces, and can be many times the measured ones, above all on diamond, SiC and nitrides. Our DFT code often warns that a k-mesh, which is shifted off Γ, lacks the crystal's symmetry. For 107 bulk crystals with that warning, the HSE06 gaps were within 0.1 eV of VASP's. Its effect on the slabs is untested.", "warnings": ["Nothing tests how far the two crystals would react in time, or whether this interface could be grown. Other faces, endings or oxygen contents can give very different values."], "caution": "Some of these results are doubtful; see the notes after them.", "substrate": {"formula": "CuInS2", "space_group": "I-42d", "lattice_lengths_A": [5.497, 5.497, 11.102], "face": "(101)", "cells_in_the_ending": 1, "outer_planes_before_relaxing": "S, In at 0.8 Å, S at 1.4 Å, In at 2.0 Å", "on_the_relaxed_bare_face": "each element's outermost atom lies at a depth of 0.0 Å for S, 1.3 Å for In and 3.1 Å for Cu", "hse06_gap_eV": 1.19, "r2scan_rvv10_gap_without_spin_orbit_coupling_eV": 0.36, "spin_orbit_coupling_included": true, "bare_ionisation_energy_eV": 5.98, "bare_electron_affinity_eV": 4.79}, "film": {"formula": "MoP", "space_group": "P-6m2", "lattice_lengths_A": [3.229, 3.229, 3.18], "face": "(0001)", "cells_in_the_ending": 1, "outer_planes_before_relaxing": "Mo, P at 1.6 Å", "on_the_relaxed_bare_face": "each element's outermost atom lies at a depth of 0.0 Å for Mo and 1.4 Å for P", "note": "The lattice lengths are the unstrained crystal's, and the bare levels the strained film's.", "bare_work_function_eV": 4.26}, "fit": "8 cells of MoP(0001) on 2 of CuInS₂(101), with [10-10] along [010], in 68.1 Å² and 144 atoms; the film is strained by −1.7% and −4.1% in the plane and +1.8% along its normal", "values": {"electron_barrier_eV": 0.44, "hole_barrier_eV": 0.75, "work_of_separation_J_per_m2": 3.01, "shortest_distance_across_A": 2.4, "interface_dipole_eV": -0.97}, "standard_errors": {}, "definitions": {"electron_barrier_eV": "The substrate's conduction edge less the Fermi level.", "hole_barrier_eV": "The Fermi level less the substrate's valence edge.", "work_of_separation_J_per_m2": "The energy to part the interface into two relaxed slabs, with the film still strained.", "shortest_distance_across_A": "The shortest distance between an atom of the substrate and one of the film.", "interface_dipole_eV": "How far joining raises the film's levels against the substrate's, from where a common vacuum level puts them."}, "search": ["the learned potential PET-MAD, with D3's dispersion, relaxed 64 placings of 4 pairs of endings, and has a work of separation of 3.15 J/m² for this one", "CuInS₂ ends, before relaxing and in one cell of its face, in S, In at 0.8 Å, S at 1.4 Å, In at 2.0 Å", "MoP ends, before relaxing and in one cell of its face, in Mo, P at 1.6 Å"], "other_endings": ["in the same DFT with CuInS₂ ending in Cu, S at 0.6 Å, Cu at 1.2 Å, S at 1.7 Å, which ranks 0.42 J/m² behind: electron barrier 0.19 eV, hole barrier 0.99 eV, dipole −0.65 eV and work of separation 2.59 J/m², with a bare ionisation energy of 5.90 eV for CuInS₂ and Mo–S nearest across (its joined cell's furthest atom, of Cu, moved 3.04 Å; less sure, for charge in r²SCAN's own bands, a rearranged joined cell and the start of a reaction or of mixing)"], "bonding": "shortest distance across 2.40 Å (Mo–S, the film's atom first); contacts within 1.17 times their covalent radii and 0.7 Å of both atoms' shortest: Mo–S 17.6 per nm² at 2.40–2.50 Å, Mo–In 7.3 per nm² at 2.76–2.98 Å", "structure": {"cell_A": [[5.497, 0.0, 0.0], [0.0, 12.389, 0.0], [0.0, 0.0, 50.4]], "symbols": "Cu S Cu S In S In S Cu S Cu S In S In S Cu S Cu S In S In S Cu S Cu S In S In S Cu S Cu S In S In S Cu S Cu S In S In S Cu S Cu S In S In S Cu S Cu S In S In S Cu S Cu S In S In S Cu S Cu S In S In S P Mo P Mo P Mo P Mo P Mo P Mo P Mo P Mo P Mo P Mo P Mo P Mo P Mo P Mo P Mo P Mo P Mo P Mo P Mo P Mo P Mo P Mo P Mo P Mo P Mo P Mo P Mo P Mo P Mo P Mo P Mo P Mo", "substrate_atoms": 80, "positions_from_the_learned_potential_A": [[5.49, 0.66, 7.42], [1.46, 2.06, 6.78], [0.31, 3.42, 8.07], [1.24, 5.57, 8.25], [2.64, 1.44, 8.83], [4.22, 3.24, 9.61], [2.75, 5.15, 10.2], [1.39, 0.86, 10.94], [0.01, 2.63, 11.42], [1.21, 4.49, 12.03], [2.75, 0.14, 12.65], [4.12, 1.93, 13.12], [2.75, 3.85, 13.88], [4.28, 5.71, 14.5], [0.0, 1.36, 15.11], [1.37, 3.29, 15.87], [0.0, 5.07, 16.34], [3.96, 0.73, 16.96], [2.75, 2.58, 17.57], [4.12, 4.37, 18.05], [0.0, 0.1, 18.81], [1.53, 1.95, 19.42], [0.0, 3.8, 20.04], [1.37, 5.73, 20.8], [2.75, 1.32, 21.27], [3.96, 3.17, 21.89], [2.75, 5.02, 22.5], [1.37, 0.61, 22.97], [0.0, 2.54, 23.73], [1.53, 4.39, 24.35], [2.75, 0.05, 24.96], [4.14, 1.98, 25.72], [2.8, 3.78, 26.2], [4.1, 5.55, 26.87], [0.18, 1.25, 27.22], [1.42, 3.06, 27.86], [0.92, 5.69, 28.29], [5.26, 1.51, 30.7], [2.42, 2.77, 30.08], [5.24, 4.81, 30.68], [2.74, 6.86, 7.42], [4.21, 8.25, 6.78], [3.06, 9.61, 8.07], [3.99, 11.76, 8.25], [5.39, 7.64, 8.83], [1.48, 9.43, 9.61], [0.0, 11.35, 10.2], [4.14, 7.05, 10.94], [2.76, 8.82, 11.42], [3.96, 10.68, 12.03], [5.5, 6.34, 12.65], [1.37, 8.12, 13.12], [0.0, 10.05, 13.88], [1.53, 11.9, 14.5], [2.75, 7.56, 15.11], [4.12, 9.48, 15.87], [2.75, 11.27, 16.34], [1.21, 6.92, 16.96], [5.5, 8.78, 17.57], [1.37, 10.56, 18.05], [2.75, 6.29, 18.81], [4.28, 8.14, 19.42], [2.75, 10.0, 20.04], [4.12, 11.92, 20.8], [0.0, 7.51, 21.27], [1.21, 9.36, 21.89], [5.5, 11.22, 22.5], [4.12, 6.81, 22.97], [2.75, 8.73, 23.73], [4.28, 10.58, 24.35], [0.0, 6.24, 24.96], [1.34, 8.2, 25.69], [0.01, 10.01, 26.26], [1.34, 11.76, 26.88], [2.8, 7.35, 27.21], [4.0, 9.24, 27.8], [3.57, 11.96, 28.45], [1.61, 7.69, 30.61], [4.34, 9.17, 30.17], [1.59, 11.0, 30.58], [5.22, 4.69, 43.62], [3.4, 4.69, 41.97], [5.22, 4.7, 40.37], [3.4, 4.7, 38.74], [5.22, 4.7, 37.13], [3.39, 4.69, 35.53], [5.2, 4.69, 33.9], [3.48, 4.73, 32.33], [5.22, 7.79, 43.62], [3.4, 7.79, 41.97], [5.22, 7.79, 40.37], [3.4, 7.8, 38.74], [5.22, 7.8, 37.11], [3.4, 7.79, 35.51], [5.2, 7.81, 33.82], [3.26, 7.77, 32.34], [2.47, 6.24, 43.62], [0.65, 6.24, 41.97], [2.47, 6.25, 40.37], [0.65, 6.25, 38.74], [2.47, 6.25, 37.12], [0.64, 6.25, 35.52], [2.47, 6.21, 33.86], [0.69, 6.3, 32.31], [5.22, 10.89, 43.62], [3.4, 10.89, 41.97], [5.22, 10.89, 40.37], [3.4, 10.89, 38.74], [5.22, 10.89, 37.11], [3.4, 10.9, 35.51], [5.2, 10.89, 33.8], [3.27, 10.92, 32.31], [2.47, 9.34, 43.62], [0.65, 9.34, 41.97], [2.47, 9.34, 40.37], [0.65, 9.34, 38.74], [2.47, 9.35, 37.11], [0.65, 9.35, 35.48], [2.49, 9.35, 33.84], [0.78, 9.35, 32.22], [5.22, 1.6, 43.62], [3.4, 1.6, 41.97], [5.22, 1.6, 40.37], [3.4, 1.6, 38.74], [5.22, 1.6, 37.12], [3.39, 1.61, 35.52], [5.23, 1.61, 33.91], [3.49, 1.58, 32.33], [2.47, 0.05, 43.62], [0.65, 0.05, 41.97], [2.47, 0.05, 40.37], [0.65, 0.05, 38.74], [2.47, 0.05, 37.12], [0.65, 0.05, 35.51], [2.49, 0.08, 33.85], [0.7, 0.02, 32.3], [2.47, 3.15, 43.62], [0.65, 3.15, 41.97], [2.47, 3.15, 40.37], [0.65, 3.15, 38.74], [2.47, 3.15, 37.13], [0.65, 3.15, 35.52], [2.49, 3.16, 33.79], [0.6, 3.16, 32.29]], "relaxed_positions_A": [[5.49, 0.66, 7.42], [1.46, 2.06, 6.78], [0.31, 3.42, 8.07], [1.24, 5.57, 8.25], [2.64, 1.44, 8.83], [4.22, 3.24, 9.61], [2.75, 5.15, 10.2], [1.39, 0.86, 10.94], [0.01, 2.63, 11.42], [1.21, 4.49, 12.03], [2.75, 0.14, 12.65], [4.12, 1.93, 13.12], [2.75, 3.85, 13.88], [4.28, 5.71, 14.5], [0.0, 1.36, 15.11], [1.37, 3.29, 15.87], [0.0, 5.07, 16.34], [3.96, 0.73, 16.96], [2.75, 2.58, 17.57], [4.12, 4.37, 18.05], [0.0, 0.1, 18.81], [1.53, 1.95, 19.42], [0.0, 3.8, 20.04], [1.37, 5.73, 20.8], [2.75, 1.32, 21.27], [3.96, 3.17, 21.89], [2.75, 5.02, 22.5], [1.37, 0.61, 22.97], [0.0, 2.54, 23.73], [1.53, 4.39, 24.35], [2.75, 0.05, 24.96], [4.14, 1.99, 25.72], [2.81, 3.79, 26.2], [4.1, 5.57, 26.9], [0.21, 1.3, 27.2], [1.43, 3.1, 27.88], [0.9, 5.69, 28.31], [5.26, 1.48, 30.69], [2.42, 2.71, 30.08], [5.2, 4.8, 30.68], [2.74, 6.86, 7.42], [4.21, 8.25, 6.78], [3.06, 9.61, 8.07], [3.99, 11.76, 8.25], [5.39, 7.64, 8.83], [1.48, 9.43, 9.61], [0.0, 11.35, 10.2], [4.14, 7.05, 10.94], [2.76, 8.82, 11.42], [3.96, 10.68, 12.03], [5.5, 6.34, 12.65], [1.37, 8.12, 13.12], [0.0, 10.05, 13.88], [1.53, 11.9, 14.5], [2.75, 7.56, 15.11], [4.12, 9.48, 15.87], [2.75, 11.27, 16.34], [1.21, 6.92, 16.96], [5.5, 8.78, 17.57], [1.37, 10.56, 18.05], [2.75, 6.29, 18.81], [4.28, 8.14, 19.42], [2.75, 10.0, 20.04], [4.12, 11.92, 20.8], [0.0, 7.51, 21.27], [1.21, 9.36, 21.89], [5.5, 11.22, 22.5], [4.12, 6.81, 22.97], [2.75, 8.73, 23.73], [4.28, 10.58, 24.35], [0.0, 6.24, 24.96], [1.33, 8.21, 25.71], [-0.0, 10.02, 26.28], [1.31, 11.79, 26.87], [2.84, 7.39, 27.19], [3.97, 9.3, 27.82], [3.5, 12.01, 28.46], [1.65, 7.65, 30.6], [4.39, 9.17, 30.18], [1.64, 11.0, 30.58], [5.23, 4.68, 43.64], [3.41, 4.68, 42.0], [5.23, 4.69, 40.4], [3.41, 4.69, 38.77], [5.23, 4.69, 37.15], [3.39, 4.67, 35.54], [5.21, 4.68, 33.93], [3.48, 4.72, 32.35], [5.23, 7.78, 43.64], [3.41, 7.78, 42.0], [5.23, 7.78, 40.4], [3.41, 7.78, 38.77], [5.23, 7.79, 37.14], [3.41, 7.78, 35.54], [5.21, 7.8, 33.84], [3.29, 7.74, 32.37], [2.48, 6.23, 43.64], [0.66, 6.23, 42.0], [2.49, 6.23, 40.4], [0.66, 6.24, 38.77], [2.48, 6.24, 37.16], [0.65, 6.24, 35.54], [2.47, 6.2, 33.9], [0.7, 6.27, 32.33], [5.23, 10.88, 43.64], [3.41, 10.88, 42.0], [5.23, 10.88, 40.4], [3.41, 10.88, 38.77], [5.23, 10.88, 37.14], [3.42, 10.88, 35.53], [5.21, 10.88, 33.82], [3.29, 10.89, 32.35], [2.48, 9.33, 43.64], [0.66, 9.33, 42.0], [2.49, 9.33, 40.4], [0.66, 9.33, 38.77], [2.48, 9.33, 37.15], [0.66, 9.34, 35.5], [2.49, 9.33, 33.88], [0.8, 9.35, 32.23], [5.23, 1.59, 43.64], [3.41, 1.59, 42.0], [5.23, 1.59, 40.4], [3.41, 1.59, 38.77], [5.23, 1.59, 37.15], [3.4, 1.6, 35.53], [5.24, 1.61, 33.94], [3.51, 1.55, 32.34], [2.48, 0.04, 43.64], [0.66, 0.04, 42.0], [2.49, 0.04, 40.4], [0.66, 0.04, 38.77], [2.49, 0.04, 37.15], [0.67, 0.03, 35.53], [2.5, 0.06, 33.88], [0.73, 0.01, 32.32], [2.48, 3.13, 43.64], [0.66, 3.13, 42.0], [2.49, 3.14, 40.4], [0.66, 3.14, 38.77], [2.49, 3.14, 37.16], [0.68, 3.14, 35.53], [2.49, 3.13, 33.81], [0.6, 3.16, 32.29]], "largest_force_eV_per_A": 0.025}, "notes_on_the_results": {"warnings": ["The joined cell has rearranged, moving an atom of S in CuInS₂ by 1.9 Å, and another search could end elsewhere.", "The crystals have begun to react or mix, and the values include that. These atoms have lost at least half of their shortest bonds to their own crystal, and are bonded to the other: 4 S of CuInS₂ (from In to Mo)."]}, "run_times": ["structure search with the learned potential PET-MAD and D3 (144 atoms): 364 s on 16 vCPUs (AMD EPYC).", "r²SCAN+rVV10 potentials and edges of a bulk crystal in our DFT code (8 atoms): 5 s on 16 vCPUs (AMD EPYC).", "HSE06 band edges of a bulk crystal in our DFT code (8 atoms): 9 s on 16 vCPUs (AMD EPYC).", "r²SCAN+rVV10 relaxation of a slab in our DFT code, 5 runs (64 to 144 atoms): 63 to 909 s each on 16 vCPUs (AMD EPYC, Intel Xeon).", "r²SCAN+rVV10 single point of a slab in our DFT code, 2 runs (144 atoms): 230 to 308 s each on 60 vCPUs (AMD EPYC).", "r²SCAN+rVV10 single point of a slab in our DFT code, 3 runs (64 to 80 atoms): 46 to 176 s each on 16 vCPUs (AMD EPYC, Intel Xeon)."]}